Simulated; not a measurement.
{"material": "R3m MoS₂(0001) on Cmc2₁ BaMgF₄(010)", "family": "junctions of semiconductors and insulators", "design": {"substrate": "BaMgF4", "film": "MoS2 R3m", "fit": 1}, "method": "One abrupt interface between two stoichiometric slabs in vacuum, at 0 K, with the film strained to the substrate. Indices are on the axes of each space group's standard setting. Each crystal was relaxed beforehand in r²SCAN+rVV10 in VASP. The learned potential PET-MAD ranked its faces and endings, and with D3 chose the arrangement, and but for magnetic metals and some other magnets set the film's thinning and inner displacements and each slab's far face, which DFT holds as they are. r²SCAN+rVV10 in our DFT code (PAW, 480 eV, dipole correction) relaxed up to 6 Å on each side of the interface, and the same atoms of each slab alone, for up to three pairs of endings. The values are those of the pair with the highest work of separation less the cost of its two cuts, which is the potential's less what the bare slabs gain in DFT. Band edges are those of the unstrained bulk crystals in HSE06, plus any spin–orbit shift from r²SCAN in VASP, lined up by the atoms' potentials in each slab's middle, and followed to the interface along any field there.", "check_against_measurements": {"summary": "The valence offsets were compared with published measurements on 103 pairs, whatever face was measured, and the conduction offsets on 40, many of them derived from measured gaps. They were 0.91 and 0.93 eV off (root mean square). Half of the valence offsets were within 0.38 eV, but 19 missed by over 1 eV, and the worst by 3.9 eV. Sorted afterwards, those with a face that is said to be made neutral by a partly filled plane, or with a warning of a field, did no better than predicting no change, and those with a gap of over 6 eV were about 1.2 eV off. The work and the dipole are unchecked. About a fifth of the library was added after this comparison: most of its magnets, ordered alloys and semimetals, every crystal of over 24 atoms, and those with Pr, Nd or a noble gas.", "properties": {"valence offset": {"bar": "missed, with a mean error in a change of 0.92 eV, against a bar of 0.35 and 1.76 for predicting no change", "least_change_taken_as_resolved": "0.95 eV"}, "conduction offset": {"bar": "missed, with a mean error in a change of 0.70 eV, against a bar of 0.35 and 1.42 for predicting no change", "least_change_taken_as_resolved": "0.95 eV"}}}, "known_limit": "Our DFT code often warns that a k-mesh, which is shifted off Γ, lacks the crystal's symmetry. For 107 bulk crystals with that warning, the HSE06 gaps were within 0.1 eV of VASP's. Its effect on the slabs is untested.", "warnings": ["Nothing tests how far the two crystals would react in time, or whether this interface could be grown. Other faces, endings or oxygen contents can give very different values."], "substrate": {"formula": "BaMgF4", "space_group": "Cmc2_1", "lattice_lengths_A": [4.108, 14.245, 5.765], "face": "(010)", "cells_in_the_ending": 1, "outer_planes_before_relaxing": "F, F at 0.4 Å, Ba at 0.7 Å, MgF at 1.6 Å", "on_the_relaxed_bare_face": "each element's outermost atom lies at a depth of 0.0 Å for F, 0.9 Å for Ba and 1.4 Å for Mg", "hse06_gap_eV": 9.46, "r2scan_rvv10_gap_without_spin_orbit_coupling_eV": 8.11, "spin_orbit_coupling_included": true, "bare_ionisation_energy_eV": 10.08, "bare_electron_affinity_eV": 0.61}, "film": {"formula": "MoS2", "space_group": "R3m", "lattice_lengths_A": [3.178, 3.178, 18.608], "face": "(0001)", "cells_in_the_ending": 1, "outer_planes_before_relaxing": "S, Mo at 1.6 Å", "on_the_relaxed_bare_face": "each element's outermost atom lies at a depth of 0.0 Å for S and 1.5 Å for Mo", "note": "The lattice lengths are the unstrained crystal's, and the bare levels the strained film's.", "hse06_gap_eV": 1.41, "r2scan_rvv10_gap_without_spin_orbit_coupling_eV": 1.02, "spin_orbit_coupling_included": true, "bare_ionisation_energy_eV": 5.76, "bare_electron_affinity_eV": 4.35}, "fit": "8 cells of MoS₂(0001) on 3 of BaMgF₄(010), with [10-10] along [001], in 71.1 Å² and 204 atoms; the film is strained by +4.7% and −3.0% in the plane and +0.1% along its normal", "values": {"valence_offset_eV": 4.43, "conduction_offset_eV": -3.62, "work_of_separation_J_per_m2": 0.31, "shortest_distance_across_A": 2.98, "interface_dipole_eV": 0.11, "alignment": "straddling (type I), with the lower conduction edge in MoS₂ and the higher valence edge in MoS₂"}, "standard_errors": {}, "definitions": {"valence_offset_eV": "The film's valence edge less the substrate's.", "conduction_offset_eV": "The film's conduction edge less the substrate's.", "work_of_separation_J_per_m2": "The energy to part the interface into two relaxed slabs, with the film still strained.", "shortest_distance_across_A": "The shortest distance between an atom of the substrate and one of the film.", "interface_dipole_eV": "How far joining raises the film's levels against the substrate's, from where a common vacuum level puts them."}, "search": ["the learned potential PET-MAD, with D3's dispersion, relaxed 32 placings, and has a work of separation of 0.31 J/m² for this one", "BaMgF₄ ends, before relaxing and in one cell of its face, in F, F at 0.4 Å, Ba at 0.7 Å, MgF at 1.6 Å", "MoS₂ ends, before relaxing and in one cell of its face, in S, Mo at 1.6 Å"], "other_endings": [], "bonding": "shortest distance across 2.98 Å (S–F, the film's atom first); contacts within 1.17 times their covalent radii and 0.7 Å of both atoms' shortest: S–Ba 4.2 per nm² at 3.51–3.62 Å", "structure": {"cell_A": [[0.0, 5.765, 0.0], [-12.325, 0.0, 0.0], [0.0, 0.0, 57.6]], "symbols": "F F Ba Mg F F F F Mg Ba F F F F Ba Mg F F F F Mg Ba F F F F Ba Mg F F F F Mg Ba F F F F Ba Mg F F F F Mg Ba F F F F Ba Mg F F F F Mg Ba F F F F Ba Mg F F F F Mg Ba F F F F Ba Mg F F F F Mg Ba F F F F Ba Mg F F F F Mg Ba F F F F Ba Mg F F F F Mg Ba F F S Mo S S Mo S S Mo S S Mo S S Mo S S Mo S S Mo S S Mo S S Mo S S Mo S S Mo S S Mo S S Mo S S Mo S S Mo S S Mo S S Mo S S Mo S S Mo S S Mo S S Mo S S Mo S S Mo S S Mo S S Mo S S Mo S S Mo S S Mo S S Mo S S Mo S S Mo S S Mo S", "substrate_atoms": 108, "positions_from_the_learned_potential_A": [[-6.16, 4.31, 6.81], [-6.16, 1.43, 7.18], [-8.22, 2.89, 7.67], [-6.16, 5.61, 8.25], [-8.22, 5.57, 8.42], [-6.16, 3.89, 9.33], [-6.16, 0.96, 9.88], [-8.22, 2.66, 10.71], [-6.16, 2.69, 10.85], [-8.22, 5.75, 11.68], [-6.16, 4.2, 12.04], [-6.16, 1.51, 12.41], [-8.22, 4.4, 13.93], [-4.11, 1.32, 14.3], [-6.16, 2.87, 14.66], [-8.22, 5.57, 15.48], [-6.16, 5.54, 15.61], [-8.22, 3.82, 16.41], [-8.22, 0.94, 17.05], [-6.16, 2.66, 17.85], [-8.22, 2.69, 17.98], [-6.16, 5.75, 18.8], [-8.22, 4.2, 19.16], [-4.11, 1.51, 19.53], [-6.16, 4.4, 21.05], [-6.16, 1.32, 21.42], [-8.22, 2.86, 21.8], [-6.15, 5.57, 22.6], [-8.22, 5.55, 22.76], [-6.16, 3.85, 23.59], [-6.14, 1.01, 24.13], [-4.11, 2.7, 25.07], [-6.16, 2.72, 25.21], [-4.11, 0.01, 25.88], [-6.17, 4.29, 26.3], [-6.2, 1.43, 26.64], [-2.05, 4.31, 6.81], [-2.05, 1.43, 7.18], [-4.11, 2.89, 7.67], [-2.05, 5.61, 8.25], [-4.11, 5.57, 8.42], [-2.05, 3.89, 9.33], [-2.05, 0.96, 9.88], [-4.11, 2.66, 10.71], [-2.05, 2.69, 10.85], [-4.11, 5.75, 11.68], [-2.05, 4.2, 12.04], [-2.05, 1.51, 12.41], [-4.11, 4.4, 13.93], [-0.0, 1.32, 14.3], [-2.05, 2.87, 14.66], [-4.11, 5.57, 15.48], [-2.05, 5.54, 15.61], [-4.11, 3.82, 16.41], [-4.11, 0.94, 17.05], [-2.05, 2.66, 17.85], [-4.11, 2.69, 17.98], [-2.05, 5.75, 18.8], [-4.11, 4.2, 19.16], [-0.0, 1.51, 19.53], [-2.05, 4.4, 21.05], [-2.05, 1.32, 21.42], [-4.11, 2.86, 21.8], [-2.06, 5.57, 22.61], [-4.11, 5.54, 22.74], [-2.06, 3.84, 23.58], [-2.06, 1.0, 24.14], [-12.32, 2.69, 25.05], [-2.05, 2.72, 25.2], [-12.32, 0.0, 25.84], [-2.05, 4.3, 26.29], [-2.04, 1.46, 26.65], [-10.27, 4.31, 6.81], [-10.27, 1.43, 7.18], [-0.0, 2.89, 7.67], [-10.27, 5.61, 8.25], [-0.0, 5.57, 8.42], [-10.27, 3.89, 9.33], [-10.27, 0.96, 9.88], [-12.32, 2.66, 10.71], [-10.27, 2.69, 10.85], [-12.33, 5.75, 11.68], [-10.27, 4.2, 12.04], [-10.27, 1.51, 12.41], [-12.33, 4.4, 13.93], [-8.22, 1.32, 14.3], [-10.27, 2.87, 14.66], [-12.33, 5.57, 15.48], [-10.27, 5.54, 15.61], [-12.33, 3.82, 16.41], [-12.33, 0.94, 17.05], [-10.27, 2.66, 17.85], [-12.33, 2.69, 17.98], [-10.27, 5.75, 18.8], [-12.33, 4.2, 19.16], [-8.22, 1.51, 19.53], [-10.27, 4.4, 21.05], [-10.27, 1.32, 21.42], [-0.0, 2.86, 21.81], [-10.28, 5.57, 22.6], [-0.0, 5.54, 22.75], [-10.27, 3.85, 23.59], [-10.29, 1.01, 24.12], [-8.22, 2.69, 25.02], [-10.27, 2.72, 25.21], [-8.22, 5.75, 25.75], [-10.27, 4.29, 26.29], [-10.25, 1.42, 26.64], [-0.74, 3.09, 50.79], [-0.74, 5.0, 49.24], [-0.74, 3.1, 47.7], [-11.52, 2.06, 44.66], [-11.52, 3.96, 43.11], [-11.52, 2.06, 41.57], [-11.52, 3.98, 38.46], [-0.74, 3.0, 36.91], [-11.52, 3.98, 35.36], [-0.74, 2.95, 32.34], [-0.74, 4.84, 30.8], [-0.74, 2.95, 29.24], [-3.82, 3.09, 50.79], [-3.83, 5.0, 49.24], [-3.82, 3.1, 47.7], [-2.28, 2.06, 44.66], [-2.28, 3.96, 43.11], [-2.28, 2.06, 41.57], [-2.28, 3.98, 38.46], [-3.82, 3.0, 36.91], [-2.28, 3.98, 35.36], [-3.82, 2.95, 32.34], [-3.82, 4.84, 30.81], [-3.82, 2.95, 29.24], [-2.28, 0.21, 50.79], [-2.28, 2.12, 49.24], [-2.28, 0.22, 47.7], [-0.74, 4.94, 44.66], [-0.74, 1.08, 43.11], [-0.74, 4.94, 41.57], [-0.74, 1.1, 38.46], [-2.28, 0.12, 36.91], [-0.74, 1.1, 35.36], [-2.28, 0.07, 32.34], [-2.28, 1.97, 30.79], [-2.28, 0.06, 29.26], [-6.91, 3.09, 50.79], [-6.91, 5.0, 49.24], [-6.91, 3.1, 47.7], [-5.36, 2.06, 44.66], [-5.36, 3.96, 43.11], [-5.36, 2.06, 41.57], [-5.36, 3.98, 38.46], [-6.9, 3.0, 36.91], [-5.36, 3.98, 35.36], [-6.9, 2.96, 32.34], [-6.9, 4.85, 30.79], [-6.9, 2.96, 29.25], [-5.37, 0.21, 50.79], [-5.37, 2.12, 49.24], [-5.37, 0.22, 47.7], [-3.82, 4.94, 44.66], [-3.82, 1.08, 43.11], [-3.82, 4.94, 41.57], [-3.82, 1.1, 38.46], [-5.36, 0.12, 36.91], [-3.82, 1.1, 35.36], [-5.36, 0.07, 32.34], [-5.36, 1.98, 30.79], [-5.35, 0.07, 29.26], [-9.99, 3.09, 50.79], [-9.99, 5.0, 49.24], [-9.99, 3.1, 47.7], [-8.44, 2.06, 44.66], [-8.44, 3.96, 43.11], [-8.44, 2.06, 41.57], [-8.44, 3.98, 38.46], [-9.98, 3.0, 36.91], [-8.44, 3.98, 35.36], [-9.98, 2.96, 32.34], [-9.98, 4.85, 30.79], [-9.98, 2.96, 29.25], [-8.45, 0.21, 50.79], [-8.45, 2.12, 49.24], [-8.45, 0.22, 47.7], [-6.9, 4.94, 44.66], [-6.9, 1.08, 43.11], [-6.9, 4.94, 41.57], [-6.9, 1.1, 38.46], [-8.44, 0.12, 36.91], [-6.9, 1.1, 35.36], [-8.44, 0.07, 32.33], [-8.44, 1.99, 30.79], [-8.44, 0.07, 29.25], [-11.53, 0.21, 50.79], [-11.53, 2.12, 49.24], [-11.53, 0.22, 47.7], [-9.98, 4.94, 44.66], [-9.98, 1.08, 43.11], [-9.98, 4.94, 41.57], [-9.98, 1.1, 38.46], [-11.52, 0.12, 36.91], [-9.98, 1.1, 35.36], [-11.52, 0.07, 32.33], [-11.52, 1.98, 30.79], [-11.53, 0.07, 29.26]], "relaxed_positions_A": [[-6.16, 4.31, 6.81], [-6.16, 1.43, 7.18], [-8.22, 2.89, 7.67], [-6.16, 5.61, 8.25], [-8.22, 5.57, 8.42], [-6.16, 3.89, 9.33], [-6.16, 0.96, 9.88], [-8.22, 2.66, 10.71], [-6.16, 2.69, 10.85], [-8.22, 5.75, 11.68], [-6.16, 4.2, 12.04], [-6.16, 1.51, 12.41], [-8.22, 4.4, 13.93], [-4.11, 1.32, 14.3], [-6.16, 2.87, 14.66], [-8.22, 5.57, 15.48], [-6.16, 5.54, 15.61], [-8.22, 3.82, 16.41], [-8.22, 0.94, 17.05], [-6.16, 2.66, 17.85], [-8.22, 2.69, 17.98], [-6.16, 5.75, 18.8], [-8.22, 4.2, 19.16], [-4.11, 1.51, 19.53], [-6.16, 4.4, 21.05], [-6.16, 1.32, 21.42], [-8.22, 2.86, 21.8], [-6.15, 5.58, 22.6], [-8.21, 5.55, 22.76], [-6.16, 3.85, 23.58], [-6.14, 1.01, 24.13], [-4.11, 2.7, 25.06], [-6.16, 2.72, 25.21], [-4.11, 0.02, 25.85], [-6.16, 4.3, 26.29], [-6.2, 1.43, 26.64], [-2.05, 4.31, 6.81], [-2.05, 1.43, 7.18], [-4.11, 2.89, 7.67], [-2.05, 5.61, 8.25], [-4.11, 5.57, 8.42], [-2.05, 3.89, 9.33], [-2.05, 0.96, 9.88], [-4.11, 2.66, 10.71], [-2.05, 2.69, 10.85], [-4.11, 5.75, 11.68], [-2.05, 4.2, 12.04], [-2.05, 1.51, 12.41], [-4.11, 4.4, 13.93], [0.0, 1.32, 14.3], [-2.05, 2.87, 14.66], [-4.11, 5.57, 15.48], [-2.05, 5.54, 15.61], [-4.11, 3.82, 16.41], [-4.11, 0.94, 17.05], [-2.05, 2.66, 17.85], [-4.11, 2.69, 17.98], [-2.05, 5.75, 18.8], [-4.11, 4.2, 19.16], [0.0, 1.51, 19.53], [-2.05, 4.4, 21.05], [-2.05, 1.32, 21.42], [-4.11, 2.86, 21.8], [-2.06, 5.57, 22.61], [-4.11, 5.54, 22.74], [-2.05, 3.84, 23.58], [-2.06, 1.01, 24.13], [-12.32, 2.7, 25.04], [-2.05, 2.73, 25.2], [-12.32, 0.0, 25.79], [-2.05, 4.31, 26.28], [-2.04, 1.45, 26.65], [-10.27, 4.31, 6.81], [-10.27, 1.43, 7.18], [-0.0, 2.89, 7.67], [-10.27, 5.61, 8.25], [-0.0, 5.57, 8.42], [-10.27, 3.89, 9.33], [-10.27, 0.96, 9.88], [-12.32, 2.66, 10.71], [-10.27, 2.69, 10.85], [-12.33, 5.75, 11.68], [-10.27, 4.2, 12.04], [-10.27, 1.51, 12.41], [-12.33, 4.4, 13.93], [-8.22, 1.32, 14.3], [-10.27, 2.87, 14.66], [-12.33, 5.57, 15.48], [-10.27, 5.54, 15.61], [-12.33, 3.82, 16.41], [-12.33, 0.94, 17.05], [-10.27, 2.66, 17.85], [-12.33, 2.69, 17.98], [-10.27, 5.75, 18.8], [-12.33, 4.2, 19.16], [-8.22, 1.51, 19.53], [-10.27, 4.4, 21.05], [-10.27, 1.32, 21.42], [-0.0, 2.86, 21.8], [-10.28, 5.58, 22.6], [-0.0, 5.55, 22.75], [-10.27, 3.86, 23.59], [-10.28, 1.02, 24.12], [-8.22, 2.7, 25.02], [-10.27, 2.72, 25.21], [-8.22, 5.75, 25.74], [-10.27, 4.3, 26.29], [-10.25, 1.42, 26.63], [-0.74, 3.12, 50.84], [-0.74, 5.02, 49.29], [-0.74, 3.12, 47.74], [-11.52, 2.08, 44.71], [-11.52, 3.99, 43.16], [-11.52, 2.09, 41.61], [-11.52, 4.0, 38.5], [-0.74, 3.03, 36.96], [-11.52, 4.01, 35.41], [-0.74, 2.94, 32.33], [-0.74, 4.84, 30.8], [-0.74, 2.94, 29.24], [-3.82, 3.12, 50.84], [-3.82, 5.02, 49.29], [-3.82, 3.12, 47.74], [-2.28, 2.08, 44.71], [-2.28, 3.99, 43.16], [-2.28, 2.09, 41.61], [-2.28, 4.0, 38.5], [-3.82, 3.03, 36.96], [-2.28, 4.01, 35.41], [-3.82, 2.93, 32.34], [-3.82, 4.84, 30.8], [-3.82, 2.94, 29.24], [-2.28, 0.24, 50.84], [-2.28, 2.14, 49.29], [-2.28, 0.24, 47.74], [-0.74, 4.96, 44.71], [-0.74, 1.11, 43.16], [-0.74, 4.97, 41.61], [-0.74, 1.12, 38.5], [-2.28, 0.14, 36.96], [-0.74, 1.12, 35.41], [-2.28, 0.06, 32.34], [-2.28, 1.96, 30.79], [-2.28, 0.05, 29.26], [-6.91, 3.12, 50.84], [-6.91, 5.02, 49.29], [-6.91, 3.12, 47.74], [-5.36, 2.08, 44.71], [-5.36, 3.99, 43.16], [-5.36, 2.09, 41.61], [-5.36, 4.0, 38.5], [-6.9, 3.03, 36.96], [-5.36, 4.01, 35.41], [-6.9, 2.94, 32.33], [-6.9, 4.84, 30.79], [-6.9, 2.95, 29.24], [-5.36, 0.24, 50.84], [-5.37, 2.14, 49.29], [-5.36, 0.24, 47.74], [-3.82, 4.96, 44.71], [-3.82, 1.11, 43.16], [-3.82, 4.97, 41.61], [-3.82, 1.12, 38.5], [-5.36, 0.14, 36.96], [-3.82, 1.12, 35.41], [-5.36, 0.06, 32.34], [-5.36, 1.96, 30.79], [-5.35, 0.05, 29.26], [-9.99, 3.12, 50.84], [-9.99, 5.02, 49.29], [-9.99, 3.12, 47.74], [-8.44, 2.08, 44.71], [-8.44, 3.99, 43.16], [-8.44, 2.09, 41.61], [-8.44, 4.0, 38.5], [-9.98, 3.03, 36.96], [-8.44, 4.01, 35.41], [-9.98, 2.95, 32.33], [-9.98, 4.84, 30.79], [-9.98, 2.95, 29.25], [-8.45, 0.24, 50.84], [-8.45, 2.14, 49.29], [-8.45, 0.24, 47.74], [-6.9, 4.96, 44.71], [-6.9, 1.11, 43.16], [-6.9, 4.97, 41.61], [-6.9, 1.12, 38.5], [-8.44, 0.14, 36.96], [-6.9, 1.12, 35.41], [-8.44, 0.06, 32.33], [-8.44, 1.97, 30.79], [-8.44, 0.06, 29.24], [-11.53, 0.24, 50.84], [-11.53, 2.14, 49.29], [-11.53, 0.24, 47.74], [-9.98, 4.96, 44.71], [-9.98, 1.11, 43.16], [-9.98, 4.97, 41.61], [-9.98, 1.12, 38.5], [-11.52, 0.14, 36.96], [-9.98, 1.12, 35.41], [-11.52, 0.06, 32.33], [-11.52, 1.97, 30.79], [-11.53, 0.06, 29.25]], "largest_force_eV_per_A": 0.041}, "run_times": ["structure search with the learned potential PET-MAD and D3 (204 atoms): 267 s on 16 vCPUs (AMD EPYC).", "r²SCAN+rVV10 potentials and edges of a bulk crystal in our DFT code, 2 runs (3 to 12 atoms): 6 to 9 s each on 16 vCPUs (AMD EPYC).", "HSE06 band edges of a bulk crystal in our DFT code, 2 runs (3 to 12 atoms): 13 to 17 s each on 16 vCPUs (AMD EPYC).", "r²SCAN+rVV10 relaxation of a slab in our DFT code, 3 runs (96 to 204 atoms): 100 to 717 s each on 16 vCPUs (Intel Xeon).", "r²SCAN+rVV10 single point of a slab in our DFT code, 3 runs (96 to 204 atoms): 57 to 543 s each on 16 vCPUs (Intel Xeon)."]}